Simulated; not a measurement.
{"title": "Ordered monolayers of R–COOH (R = butyl) on bare GaN(10-10)", "method": "Plane-wave PAW DFT in VASP 6.6.1, at 0 K with no vibrations. rev-vdW-DF2 relaxed the structures, and r²SCAN+rVV10, optB88-vdW and BEEF-vdW are single points on those. The three vdW-DFs use VASP's recommended PAW datasets at 500 eV, and r²SCAN+rVV10 harder ones at 600 eV. The single points have real-space projectors, a dipole correction and on a metal a finer mesh of k-points than the relaxations. Smearing is Gaussian, of 0.15 eV on a metal and otherwise 0.03, and energies are extrapolated to none. At each density, rigid molecules with extended chains were packed from random starts, the learned potential PET-MAD-S with D3 relaxed and varied the best of those, and DFT relaxed the lowest few. The free molecule is the lowest of up to four conformers, with its chain extended. A second search on the potential began from the lowest arrangements of the heads and their protons that it had found with ethyl tails.", "known_errors": "This kind of calculation missed our marks against measured monolayers, each of which was compared at its measured density, or else at the one with the lowest energy per molecule. For 33 layers the change of work function was off by 0.5 to 0.6 eV (69 to 87%, by the functional), mostly too negative, which is about as poor as guessing one value. Only 8 of those were measured from a clean face, and there rev-vdW-DF2 was off by 0.4 eV (56%). The tilts of 22 were off by 23° (109%), mostly too large. The thicknesses of 13 were off by 18%, and the densities of 18 by 19%, both mostly too small. The energies are unchecked. A second, harder search of 55 random layers found a packing over 0.1 eV lower for 3 of them, by up to 0.3 eV (16%). It moved their changes of work function, which depend strongly on the packing, by about 0.14 eV (12%) on average, and by up to 1.6 eV. Finer k-points moved 16 layers' energies by at most 0.02 eV (0.3% on average). The layer is a perfect crystal with at most three molecules in its cell, on a flat face. So small a cell can space the heads unevenly, which overstates a layer's crowding. A real layer has disordered chains, domains and pinholes, and may rebuild the face, as thiolates do on Cu, Ag and Au by binding adatoms. The search started from the stated form of the head, with acidic protons free to move, so another form may be lower. No barrier to forming the layer, or to its falling apart, was calculated. The energies leave out the entropy that a gas loses on binding, and any solvent, so they don't by themselves say which density forms. ", "face": {"name": "bare GaN(10-10)", "made": "The slab was cut from the bulk crystal, with 4 bilayers and a bare, relaxed back. The lowest 2 are held. It keeps the lattice constants of r²SCAN+rVV10, and was relaxed again in each layer's own cell."}, "molecule": {"formula": "C₅H₁₀O₂", "smiles": "OC(=O)CCCC", "R": "butyl"}, "equation": "R–COOH → RCOO* + H*", "notation": "* marks what is on the face, and a negative energy is downhill from the clean face and the gas. The H* is on one of the face's anions. A tilt is from the face's normal, and the thickness runs from the clean face's highest atom to each molecule's highest, both other than H, and is averaged over the cell's molecules. The change of work function is that of the vacuum level over the face, against that under the slab. It leaves out band bending.", "layers": [{"molecules_per_nm²": 4.06, "area_per_molecule_Å²": 24.7, "molecules_in_the_cell": 2, "k_points": "2×3", "energy_of_the_equation_per_molecule_eV": {"rev-vdW-DF2": -3.37, "r²SCAN+rVV10": -3.65, "optB88-vdW": -3.63, "BEEF-vdW": -3.12}, "energy_per_area_in_rev-vdW-DF2_eV_per_nm²": -13.7, "change_of_work_function_eV": {"rev-vdW-DF2": -0.94, "r²SCAN+rVV10": -0.89, "optB88-vdW": -0.92, "BEEF-vdW": -0.81}, "tilt_of_each_tail_degrees": [32, 64], "thickness_Å": 6.0, "gauche_bonds_within_the_cell's_tails": 0, "each_molecule's_bonds_to_the_face_Å": ["O–Ga 1.91", "O–Ga 1.97, O–Ga 1.99"], "packings_relaxed_with_the_potential": 464, "DFT's_other_packings_above_it_eV_per_molecule": [0.03, 0.18]}, {"molecules_per_nm²": 3.04, "area_per_molecule_Å²": 32.9, "molecules_in_the_cell": 1, "k_points": "3×3", "energy_of_the_equation_per_molecule_eV": {"rev-vdW-DF2": -3.69, "r²SCAN+rVV10": -4.02, "optB88-vdW": -3.97, "BEEF-vdW": -3.38}, "energy_per_area_in_rev-vdW-DF2_eV_per_nm²": -11.2, "change_of_work_function_eV": {"rev-vdW-DF2": -1.37, "r²SCAN+rVV10": -1.34, "optB88-vdW": -1.36, "BEEF-vdW": -1.3}, "tilt_of_each_tail_degrees": [88], "thickness_Å": 3.8, "gauche_bonds_within_the_cell's_tails": 0, "each_molecule's_bonds_to_the_face_Å": ["O–Ga 1.98, O–Ga 1.99"], "packings_relaxed_with_the_potential": 204, "DFT's_other_packings_above_it_eV_per_molecule": [0.0, 0.03]}, {"molecules_per_nm²": 2.43, "area_per_molecule_Å²": 41.1, "molecules_in_the_cell": 2, "k_points": "1×3", "energy_of_the_equation_per_molecule_eV": {"rev-vdW-DF2": -3.7, "r²SCAN+rVV10": -4.04, "optB88-vdW": -3.96, "BEEF-vdW": -3.41}, "energy_per_area_in_rev-vdW-DF2_eV_per_nm²": -9.0, "change_of_work_function_eV": {"rev-vdW-DF2": -1.37, "r²SCAN+rVV10": -1.36, "optB88-vdW": -1.36, "BEEF-vdW": -1.28}, "tilt_of_each_tail_degrees": [100, 87], "thickness_Å": 4.0, "gauche_bonds_within_the_cell's_tails": 0, "each_molecule's_bonds_to_the_face_Å": ["O–Ga 1.95, O–Ga 2.04", "O–Ga 1.97, O–Ga 2.00"], "packings_relaxed_with_the_potential": 447, "DFT's_other_packings_above_it_eV_per_molecule": [0.01, 0.03, 0.03]}], "between_the_densities": {"molecules_per_nm²_with_the_lowest_energy_per_molecule": {"rev-vdW-DF2": 2.43, "r²SCAN+rVV10": 2.43, "optB88-vdW": 3.04, "BEEF-vdW": 2.43}, "one_density_is_within_0.05_eV_of_the_lowest_in_every_method": true, "energy_of_each_added_molecule_eV": {"from 2.43 to 3.04 per nm²": {"rev-vdW-DF2": -3.6, "r²SCAN+rVV10": -3.9, "optB88-vdW": -4.0, "BEEF-vdW": -3.3}, "from 3.04 to 4.06 per nm²": {"rev-vdW-DF2": -2.4, "r²SCAN+rVV10": -2.5, "optB88-vdW": -2.6, "BEEF-vdW": -2.3}}, "note": "An added molecule's energy is a small difference between two layers, which magnifies their errors several times."}, "structure_of_one_layer": {"molecules_per_nm²": 4.06, "cell_Å": [[8.376, 4.547, 0.0], [-2.469, 4.547, 0.0], [0.0, 0.0, 36.0]], "atoms_Å": ["Ga 4.11 2.42 1.25 held", "N 3.26 3.99 1.00 held", "Ga 4.36 5.29 1.80 held", "N 3.43 7.00 1.88 held", "Ga 5.57 3.05 3.78 held", "N 4.65 4.75 3.73 held", "Ga 5.75 6.06 4.62 held", "N 4.81 7.78 4.65 held", "Ga 4.52 8.35 6.52", "N 6.04 5.51 6.51", "Ga -1.24 2.28 7.45", "N -2.18 4.00 7.45", "Ga -2.41 4.59 9.34", "N -0.93 1.72 9.33", "Ga 0.15 3.14 10.13", "N -0.76 4.77 10.21", "Ga 6.90 3.93 1.25 held", "N 6.05 5.51 1.00 held", "Ga -1.23 2.26 1.80 held", "N -2.16 3.97 1.88 held", "Ga -0.01 0.02 3.78 held", "N -0.94 1.72 3.73 held", "Ga 0.16 3.03 4.62 held", "N -0.77 4.75 4.65 held", "Ga -1.08 5.30 6.52", "N 0.45 2.47 6.49", "Ga 1.55 3.79 7.38", "N 0.64 5.51 7.41", "Ga 0.27 6.03 9.28", "N 1.86 3.22 9.21", "Ga 2.91 4.51 10.15", "N 2.03 6.23 10.16", "Ga 1.32 0.90 1.25 held", "N 0.46 2.48 1.00 held", "Ga 1.56 3.78 1.80 held", "N 0.64 5.49 1.88 held", "Ga 2.78 1.54 3.78 held", "N 1.86 3.24 3.73 held", "Ga 2.95 4.55 4.62 held", "N 2.02 6.26 4.65 held", "Ga 1.72 6.83 6.51", "N 3.26 4.00 6.49", "Ga 4.35 5.30 7.43", "N 3.42 7.02 7.45", "Ga 3.12 7.58 9.28", "N 4.64 4.73 9.33", "Ga 5.75 6.07 10.22", "N 4.83 7.78 10.17", "O 6.08 5.38 11.97", "C 5.07 5.49 12.82", "O 4.05 6.16 12.58", "C 5.25 4.69 14.10", "C 4.15 4.93 15.13", "C 4.28 4.02 16.35", "C 3.13 4.20 17.34", "H 6.25 4.92 14.51", "H 5.29 3.63 13.79", "H 4.16 5.99 15.44", "H 3.17 4.77 14.64", "H 4.33 2.97 16.02", "H 5.24 4.22 16.85", "H 3.25 3.56 18.22", "H 3.07 5.25 17.69", "H 2.16 3.96 16.87", "O 0.80 2.77 11.96", "C 2.00 2.83 12.38", "O 2.93 3.58 11.89", "C 2.39 1.97 13.56", "C 1.48 0.77 13.77", "C 1.94 -0.11 14.94", "C 1.07 -1.36 15.08", "H 2.39 2.63 14.46", "H 3.45 1.67 13.42", "H 0.45 1.11 13.94", "H 1.46 0.18 12.84", "H 2.99 -0.41 14.78", "H 1.93 0.48 15.88", "H 1.41 -2.00 15.91", "H 0.02 -1.09 15.27", "H 1.10 -1.94 14.15", "H 4.64 8.06 11.15", "H 1.90 6.53 11.14"]}, "run_times": ["rev-vdW-DF2 relaxation of a molecule in VASP, with the learned potential PET-MAD-S choosing the steps, 2 runs (17 atoms): 191 to 204 s each on 32 vCPUs (AMD EPYC).", "single points of a molecule in VASP, in rev-vdW-DF2, optB88-vdW, BEEF-vdW (17 atoms): 233 s on 32 vCPUs (AMD EPYC).", "single points of a molecule in VASP, in r²SCAN+rVV10 (17 atoms): 247 s on 32 vCPUs (Intel Xeon).", "search over packings with the learned potential PET-MAD-S and D3, 12 runs (70 to 114 atoms): 599 to 1,706 s each on 32 vCPUs (AMD EPYC, Intel Xeon).", "rev-vdW-DF2 relaxation in VASP, with the learned potential PET-MAD-S choosing the steps, 10 runs (80 to 114 atoms): 385 to 1,391 s each on 32 vCPUs (AMD EPYC, Intel Xeon).", "rev-vdW-DF2 relaxation in VASP, with the learned potential PET-MAD-S choosing the steps, 9 runs (32 to 49 atoms): 314 to 561 s each on 16 vCPUs (AMD EPYC, Intel Xeon).", "single points in VASP, in rev-vdW-DF2, optB88-vdW, BEEF-vdW, 3 runs (80 to 114 atoms): 634 to 1,868 s each on 32 vCPUs (AMD EPYC, Intel Xeon).", "single points in VASP, in r²SCAN+rVV10, 6 runs (32 to 114 atoms): 1,072 to 5,582 s each on 32 vCPUs (AMD EPYC, Intel Xeon).", "single points in VASP, in rev-vdW-DF2, with spin, 2 runs (82 to 114 atoms): 300 to 1,255 s each on 32 vCPUs (Intel Xeon).", "single points in VASP, in rev-vdW-DF2, optB88-vdW, BEEF-vdW, 3 runs (32 to 49 atoms): 578 to 935 s each on 16 vCPUs (AMD EPYC, Intel Xeon).", "search over packings with the learned potential PET-MAD-S and D3, 6 runs (43 to 49 atoms): 148 to 412 s each on 16 vCPUs (AMD EPYC, Intel Xeon).", "single points in VASP, in rev-vdW-DF2, with spin (49 atoms): 323 s on 16 vCPUs (Intel Xeon)."]}